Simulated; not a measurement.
{"material": "Pnma SnS(100) on F-43m ScPdSb(110)", "family": "junctions of semiconductors and insulators", "design": {"substrate": "ScPdSb", "film": "SnS", "fit": 1}, "method": "One abrupt interface between two stoichiometric slabs in vacuum, at 0 K, with the film strained to the substrate. Indices are on the axes of each space group's standard setting. Each crystal was relaxed beforehand in r²SCAN+rVV10 in VASP. The learned potential PET-MAD ranked its faces and endings, and with D3 chose the arrangement, and but for magnetic metals and some other magnets set the film's thinning and inner displacements and each slab's far face, which DFT holds as they are. r²SCAN+rVV10 in our DFT code (PAW, 480 eV, dipole correction) relaxed up to 6 Å on each side of the interface, and the same atoms of each slab alone, for up to three pairs of endings. The values are those of the pair with the highest work of separation less the cost of its two cuts, which is the potential's less what the bare slabs gain in DFT. Band edges are those of the unstrained bulk crystals in HSE06, plus any spin–orbit shift, lined up by the atoms' potentials in each slab's middle, and followed to the interface along any field there. The spin–orbit shifts of ScPdSb and SnS are from r²SCAN in VASP.", "check_against_measurements": {"summary": "The valence offsets were compared with published measurements on 103 pairs, whatever face was measured, and the conduction offsets on 40, many of them derived from measured gaps. They were 0.91 and 0.93 eV off (root mean square). Half of the valence offsets were within 0.38 eV, but 19 missed by over 1 eV, and the worst by 3.9 eV. Sorted afterwards, those with a face that is said to be made neutral by a partly filled plane, or with a warning of a field, did no better than predicting no change, and those with a gap of over 6 eV were about 1.2 eV off. The work and the dipole are unchecked. About a fifth of the library was added after this comparison: most of its magnets, ordered alloys and semimetals, every crystal of over 24 atoms, and those with Pr, Nd or a noble gas.", "properties": {"valence offset": {"bar": "missed, with a mean error in a change of 0.92 eV, against a bar of 0.35 and 1.76 for predicting no change", "least_change_taken_as_resolved": "0.95 eV"}, "conduction offset": {"bar": "missed, with a mean error in a change of 0.70 eV, against a bar of 0.35 and 1.42 for predicting no change", "least_change_taken_as_resolved": "0.95 eV"}}}, "known_limit": "Our DFT code often warns that a k-mesh, which is shifted off Γ, lacks the crystal's symmetry. For 107 bulk crystals with that warning, the HSE06 gaps were within 0.1 eV of VASP's. Its effect on the slabs is untested.", "warnings": ["Nothing tests how far the two crystals would react in time, or whether this interface could be grown. Other faces, endings or oxygen contents can give very different values."], "caution": "Some of these results are doubtful; see the notes after them.", "substrate": {"formula": "ScPdSb", "space_group": "F-43m", "lattice_lengths_A": [6.328, 6.328, 6.328], "face": "(110)", "cells_in_the_ending": 1, "outer_planes_before_relaxing": "ScPdSb, ScPdSb at 2.2 Å", "on_the_relaxed_bare_face": "each element's outermost atom lies at a depth of 0.0 Å for Sb, 0.3 Å for Sc and 0.3 Å for Pd", "hse06_gap_eV": 0.4, "r2scan_rvv10_gap_without_spin_orbit_coupling_eV": 0.33, "spin_orbit_coupling_included": true, "bare_ionisation_energy_eV": 3.99, "bare_electron_affinity_eV": 3.59}, "film": {"formula": "SnS", "space_group": "Pnma", "lattice_lengths_A": [11.164, 3.962, 4.426], "face": "(100)", "cells_in_the_ending": 1, "outer_planes_before_relaxing": "Sn, S at 0.3 Å, S at 2.6 Å, Sn at 2.9 Å", "on_the_relaxed_bare_face": "each element's outermost atom lies at a depth of 0.0 Å for Sn and 0.4 Å for S", "note": "The lattice lengths are the unstrained crystal's, and the bare levels the strained film's.", "hse06_gap_eV": 1.13, "r2scan_rvv10_gap_without_spin_orbit_coupling_eV": 1.05, "spin_orbit_coupling_included": true, "bare_ionisation_energy_eV": 4.67, "bare_electron_affinity_eV": 3.54}, "fit": "5 cells of SnS(100) on 3 of ScPdSb(110), with [001] along [1-10], in 84.9 Å² and 170 atoms; the film is strained by +1.1% and −4.2% in the plane and +1.2% along its normal", "values": {"valence_offset_eV": -0.94, "conduction_offset_eV": -0.21, "work_of_separation_J_per_m2": 0.99, "shortest_distance_across_A": 2.63, "interface_dipole_eV": -0.26, "alignment": "staggered (type II), with the lower conduction edge in SnS and the higher valence edge in ScPdSb"}, "standard_errors": {}, "definitions": {"valence_offset_eV": "The film's valence edge less the substrate's.", "conduction_offset_eV": "The film's conduction edge less the substrate's.", "work_of_separation_J_per_m2": "The energy to part the interface into two relaxed slabs, with the film still strained.", "shortest_distance_across_A": "The shortest distance between an atom of the substrate and one of the film.", "interface_dipole_eV": "How far joining raises the film's levels against the substrate's, from where a common vacuum level puts them."}, "search": ["the learned potential PET-MAD, with D3's dispersion, relaxed 32 placings, and has a work of separation of 1.02 J/m² for this one", "ScPdSb ends, before relaxing and in one cell of its face, in ScPdSb, ScPdSb at 2.2 Å", "SnS ends, before relaxing and in one cell of its face, in Sn, S at 0.3 Å, S at 2.6 Å, Sn at 2.9 Å"], "other_endings": [], "bonding": "shortest distance across 2.63 Å (Sn–Pd, the film's atom first); contacts within 1.17 times their covalent radii and 0.7 Å of both atoms' shortest: Sn–Pd 3.5 per nm² at 2.63–2.80 Å, S–Sc 3.5 per nm² at 2.68–2.79 Å, Sn–Sb 1.2 per nm² at 3.08 Å", "structure": {"cell_A": [[4.475, 0.0, 0.0], [0.0, 18.984, 0.0], [0.0, 0.0, 56.0]], "symbols": "Sc Pd Sb Sc Pd Sb Sc Pd Sb Sc Pd Sb Sc Pd Sb Sc Pd Sb Sc Pd Sb Sc Pd Sb Sc Pd Sb Sc Pd Sb Sc Pd Sb Sc Pd Sb Sc Pd Sb Sc Pd Sb Sc Pd Sb Sc Pd Sb Sc Pd Sb Sc Pd Sb Sc Pd Sb Sc Pd Sb Sc Pd Sb Sc Pd Sb Sc Pd Sb Sc Pd Sb Sc Pd Sb Sc Pd Sb Sc Pd Sb Sc Pd Sb Sc Pd Sb Sc Pd Sb Sn S S Sn Sn S S Sn Sn S S Sn Sn S S Sn Sn S S Sn Sn S S Sn Sn S S Sn Sn S S Sn Sn S S Sn Sn S S Sn Sn S S Sn Sn S S Sn Sn S S Sn Sn S S Sn Sn S S Sn Sn S S Sn Sn S S Sn Sn S S Sn Sn S S Sn Sn S S Sn", "substrate_atoms": 90, "positions_from_the_learned_potential_A": [[2.24, 3.11, 6.9], [0.01, 1.5, 6.88], [2.25, 18.89, 6.61], [0.0, 18.97, 8.97], [2.24, 4.74, 9.03], [0.0, 3.17, 9.0], [2.24, 3.16, 11.24], [0.0, 1.58, 11.24], [2.24, 0.0, 11.24], [0.0, 0.0, 13.47], [2.24, 4.75, 13.47], [0.0, 3.16, 13.47], [2.24, 3.16, 15.71], [0.0, 1.58, 15.71], [2.24, 0.0, 15.71], [0.0, 0.0, 17.95], [2.24, 4.75, 17.95], [0.0, 3.16, 17.95], [2.24, 3.16, 20.19], [0.0, 1.58, 20.19], [2.24, 0.0, 20.19], [4.47, 18.94, 22.39], [2.24, 4.76, 22.4], [0.0, 3.17, 22.36], [2.24, 3.15, 24.54], [4.47, 1.53, 24.54], [2.23, 0.02, 24.68], [0.01, 0.26, 27.05], [2.27, 4.77, 26.69], [0.04, 3.22, 26.64], [2.24, 9.43, 6.9], [0.01, 7.83, 6.88], [2.25, 6.23, 6.61], [0.0, 6.32, 8.97], [2.24, 11.07, 9.03], [0.0, 9.5, 9.0], [2.24, 9.49, 11.24], [0.0, 7.91, 11.24], [2.24, 6.33, 11.24], [0.0, 6.33, 13.47], [2.24, 11.07, 13.47], [0.0, 9.49, 13.47], [2.24, 9.49, 15.71], [0.0, 7.91, 15.71], [2.24, 6.33, 15.71], [0.0, 6.33, 17.95], [2.24, 11.07, 17.95], [0.0, 9.49, 17.95], [2.24, 9.49, 20.19], [0.0, 7.91, 20.19], [2.24, 6.33, 20.19], [0.01, 6.33, 22.39], [2.24, 11.11, 22.44], [0.0, 9.51, 22.4], [2.24, 9.5, 24.64], [0.01, 7.9, 24.58], [2.26, 6.39, 24.61], [0.07, 6.33, 26.99], [2.23, 11.03, 26.9], [4.46, 9.4, 26.82], [2.24, 15.76, 6.9], [0.01, 14.16, 6.88], [2.25, 12.56, 6.61], [0.0, 12.65, 8.97], [2.24, 17.4, 9.03], [0.0, 15.83, 9.0], [2.24, 15.82, 11.24], [0.0, 14.24, 11.24], [2.24, 12.66, 11.24], [0.0, 12.66, 13.47], [2.24, 17.4, 13.47], [0.0, 15.82, 13.47], [2.24, 15.82, 15.71], [0.0, 14.24, 15.71], [2.24, 12.66, 15.71], [0.0, 12.66, 17.95], [2.24, 17.4, 17.95], [0.0, 15.82, 17.95], [2.24, 15.82, 20.19], [0.0, 14.24, 20.19], [2.24, 12.66, 20.19], [0.0, 12.67, 22.45], [2.23, 17.38, 22.44], [4.47, 15.8, 22.43], [2.22, 15.87, 24.73], [4.47, 14.23, 24.69], [2.24, 12.67, 24.74], [0.03, 12.66, 27.05], [2.2, 17.61, 26.99], [4.43, 15.9, 26.83], [1.4, 16.78, 49.39], [4.1, 14.88, 49.01], [1.85, 16.78, 46.81], [3.62, 14.88, 46.45], [0.19, 16.77, 43.73], [1.96, 14.88, 43.37], [4.19, 16.78, 41.12], [2.43, 14.88, 40.77], [1.32, 16.77, 38.08], [4.04, 14.86, 37.72], [1.8, 16.76, 35.47], [3.56, 14.87, 35.12], [0.26, 16.7, 32.61], [2.03, 14.87, 32.14], [4.25, 16.73, 30.1], [2.6, 14.95, 29.15], [1.4, 1.59, 49.39], [4.1, 18.68, 49.01], [1.85, 1.59, 46.81], [3.62, 18.67, 46.45], [0.19, 1.58, 43.73], [1.96, 18.68, 43.37], [4.19, 1.59, 41.12], [2.43, 18.67, 40.77], [1.32, 1.58, 38.08], [4.04, 18.66, 37.72], [1.8, 1.57, 35.47], [3.56, 18.67, 35.12], [0.2, 1.59, 32.29], [1.97, 18.66, 32.09], [4.21, 1.31, 29.58], [2.37, 18.43, 29.55], [1.4, 5.39, 49.39], [4.1, 3.49, 49.01], [1.85, 5.39, 46.81], [3.62, 3.49, 46.45], [0.19, 5.38, 43.73], [1.96, 3.49, 43.37], [4.19, 5.39, 41.12], [2.43, 3.48, 40.77], [1.32, 5.38, 38.08], [4.04, 3.47, 37.72], [1.8, 5.37, 35.47], [3.56, 3.48, 35.12], [0.24, 5.37, 32.32], [1.96, 3.47, 31.98], [4.23, 5.57, 29.62], [2.51, 3.53, 29.14], [1.4, 9.18, 49.39], [4.1, 7.28, 49.01], [1.85, 9.18, 46.81], [3.62, 7.28, 46.45], [0.19, 9.18, 43.73], [1.96, 7.29, 43.37], [4.19, 9.19, 41.12], [2.43, 7.28, 40.77], [1.32, 9.17, 38.08], [4.04, 7.27, 37.72], [1.8, 9.17, 35.47], [3.56, 7.27, 35.12], [0.21, 9.2, 32.56], [1.99, 7.3, 32.07], [4.23, 9.23, 30.04], [2.34, 7.47, 29.47], [1.4, 12.98, 49.39], [4.1, 11.08, 49.01], [1.85, 12.98, 46.81], [3.62, 11.08, 46.45], [0.19, 12.97, 43.73], [1.96, 11.08, 43.37], [4.19, 12.98, 41.12], [2.43, 11.08, 40.77], [1.32, 12.97, 38.08], [4.04, 11.07, 37.72], [1.8, 12.96, 35.47], [3.56, 11.07, 35.12], [0.33, 13.03, 32.49], [2.01, 11.08, 32.13], [4.34, 12.93, 29.67], [2.47, 11.13, 29.52]], "relaxed_positions_A": [[2.24, 3.11, 6.9], [0.01, 1.5, 6.88], [2.25, 18.89, 6.61], [0.0, 18.97, 8.97], [2.24, 4.74, 9.03], [0.0, 3.17, 9.0], [2.24, 3.16, 11.24], [0.0, 1.58, 11.24], [2.24, 0.0, 11.24], [0.0, 0.0, 13.47], [2.24, 4.75, 13.47], [0.0, 3.16, 13.47], [2.24, 3.16, 15.71], [0.0, 1.58, 15.71], [2.24, 0.0, 15.71], [0.0, 0.0, 17.95], [2.24, 4.75, 17.95], [0.0, 3.16, 17.95], [2.24, 3.16, 20.19], [0.0, 1.58, 20.19], [2.24, 0.0, 20.19], [4.47, 18.93, 22.39], [2.24, 4.76, 22.4], [0.0, 3.17, 22.37], [2.24, 3.12, 24.54], [4.46, 1.5, 24.53], [2.22, -0.0, 24.67], [-0.01, 0.27, 27.03], [2.29, 4.75, 26.7], [0.05, 3.21, 26.62], [2.24, 9.43, 6.9], [0.01, 7.83, 6.88], [2.25, 6.23, 6.61], [0.0, 6.32, 8.97], [2.24, 11.07, 9.03], [0.0, 9.5, 9.0], [2.24, 9.49, 11.24], [0.0, 7.91, 11.24], [2.24, 6.33, 11.24], [0.0, 6.33, 13.47], [2.24, 11.07, 13.47], [0.0, 9.49, 13.47], [2.24, 9.49, 15.71], [0.0, 7.91, 15.71], [2.24, 6.33, 15.71], [0.0, 6.33, 17.95], [2.24, 11.07, 17.95], [0.0, 9.49, 17.95], [2.24, 9.49, 20.19], [0.0, 7.91, 20.19], [2.24, 6.33, 20.19], [0.01, 6.32, 22.41], [2.24, 11.1, 22.44], [0.0, 9.51, 22.41], [2.25, 9.5, 24.66], [0.02, 7.87, 24.59], [2.26, 6.38, 24.63], [0.07, 6.31, 26.98], [2.22, 11.06, 26.91], [4.46, 9.41, 26.83], [2.24, 15.76, 6.9], [0.01, 14.16, 6.88], [2.25, 12.56, 6.61], [0.0, 12.65, 8.97], [2.24, 17.4, 9.03], [0.0, 15.83, 9.0], [2.24, 15.82, 11.24], [0.0, 14.24, 11.24], [2.24, 12.66, 11.24], [0.0, 12.66, 13.47], [2.24, 17.4, 13.47], [0.0, 15.82, 13.47], [2.24, 15.82, 15.71], [0.0, 14.24, 15.71], [2.24, 12.66, 15.71], [0.0, 12.66, 17.95], [2.24, 17.4, 17.95], [0.0, 15.82, 17.95], [2.24, 15.82, 20.19], [0.0, 14.24, 20.19], [2.24, 12.66, 20.19], [-0.0, 12.66, 22.46], [2.23, 17.38, 22.43], [4.47, 15.79, 22.45], [2.22, 15.85, 24.72], [4.47, 14.2, 24.7], [2.23, 12.66, 24.75], [0.01, 12.66, 27.08], [2.18, 17.61, 26.97], [4.43, 15.92, 26.83], [1.34, 16.79, 49.42], [4.04, 14.89, 49.04], [1.79, 16.79, 46.84], [3.56, 14.89, 46.48], [0.14, 16.79, 43.76], [1.9, 14.9, 43.41], [4.13, 16.79, 41.16], [2.37, 14.89, 40.8], [1.26, 16.78, 38.11], [3.98, 14.88, 37.76], [1.74, 16.78, 35.51], [3.51, 14.88, 35.15], [0.27, 16.7, 32.65], [2.02, 14.88, 32.18], [4.25, 16.73, 30.12], [2.64, 14.95, 29.14], [1.34, 1.61, 49.42], [4.04, 18.69, 49.04], [1.79, 1.61, 46.84], [3.56, 18.69, 46.48], [0.14, 1.6, 43.76], [1.9, 18.69, 43.41], [4.13, 1.61, 41.16], [2.37, 18.69, 40.8], [1.26, 1.59, 38.11], [3.98, 18.68, 37.76], [1.74, 1.59, 35.51], [3.51, 18.68, 35.15], [0.18, 1.6, 32.28], [1.94, 18.68, 32.01], [4.14, 1.37, 29.57], [2.37, 18.38, 29.51], [1.34, 5.4, 49.42], [4.04, 3.5, 49.04], [1.79, 5.4, 46.84], [3.56, 3.5, 46.48], [0.14, 5.4, 43.76], [1.9, 3.51, 43.41], [4.13, 5.4, 41.16], [2.37, 3.5, 40.8], [1.26, 5.39, 38.11], [3.98, 3.49, 37.76], [1.74, 5.39, 35.51], [3.51, 3.49, 35.15], [0.26, 5.41, 32.33], [1.95, 3.48, 31.95], [4.22, 5.58, 29.62], [2.5, 3.55, 29.22], [1.34, 9.2, 49.42], [4.04, 7.3, 49.04], [1.79, 9.2, 46.84], [3.56, 7.3, 46.48], [0.14, 9.19, 43.76], [1.9, 7.3, 43.41], [4.13, 9.2, 41.16], [2.37, 7.3, 40.8], [1.26, 9.19, 38.11], [3.98, 7.29, 37.76], [1.74, 9.18, 35.51], [3.51, 7.29, 35.15], [0.26, 9.21, 32.59], [2.0, 7.3, 32.05], [4.26, 9.25, 30.08], [2.38, 7.56, 29.41], [1.34, 13.0, 49.42], [4.04, 11.1, 49.04], [1.79, 13.0, 46.84], [3.56, 11.1, 46.48], [0.14, 12.99, 43.76], [1.9, 11.1, 43.41], [4.13, 13.0, 41.16], [2.37, 11.09, 40.8], [1.26, 12.98, 38.11], [3.98, 11.08, 37.76], [1.74, 12.98, 35.51], [3.51, 11.09, 35.15], [0.33, 13.04, 32.52], [2.02, 11.11, 32.1], [4.34, 12.95, 29.74], [2.51, 11.11, 29.52]], "largest_force_eV_per_A": 0.043}, "notes_on_the_results": {"warnings": ["The comparison with measurements had no search of the whole zone, and took every spin–orbit shift from r²SCAN, so it doesn't test how the edges of SnS are found here."]}, "run_times": ["structure search with the learned potential PET-MAD and D3 (170 atoms): 232 s on 16 vCPUs (Intel Xeon).", "r²SCAN+rVV10 potentials and edges of a bulk crystal in our DFT code, 2 runs (3 to 8 atoms): 8 to 10 s each on 16 vCPUs (Intel Xeon).", "HSE06 band edges of a bulk crystal in our DFT code, 2 runs (3 to 8 atoms): 9 to 20 s each on 16 vCPUs (AMD EPYC, Intel Xeon).", "r²SCAN+rVV10 relaxation of a slab in our DFT code, 3 runs (80 to 170 atoms): 107 to 1,058 s each on 16 vCPUs (Intel Xeon).", "r²SCAN+rVV10 single point of a slab in our DFT code (170 atoms): 272 s on 60 vCPUs (Intel Xeon).", "r²SCAN+rVV10 single point of a slab in our DFT code, 2 runs (80 to 90 atoms): 101 to 121 s each on 16 vCPUs (Intel Xeon).", "HSE06 band edges of ScPdSb, at listed points and over the zone, in our DFT code (3 atoms): 22 s on 16 vCPUs (Intel Xeon).", "HSE06 band edges of SnS, at listed points and over the zone, in our DFT code (8 atoms): 13 s on 16 vCPUs (AMD EPYC)."]}